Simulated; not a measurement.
{"material": "Ruddlesden–Popper Ca₅Sn₄O₁₃, stress-free", "wanted": "its energy against competing phases", "series": ["Ruddlesden–Popper A₅Sn₄O₁₃, stress-free: A changes", "Ruddlesden–Popper Ca₅M₄O₁₃, stress-free: M changes", "Ruddlesden–Popper Caₙ₊₁SnₙO₃ₙ₊₁, stress-free: n changes"], "method": "Plane-wave PAW DFT in VASP 6.6.1 (a patched build, r10), at 0 K and without spin, in a neutral periodic cell, Ca₁₀Sn₈O₂₆. It has a cutoff of 600 eV, mostly the GW potentials, a correction for Pulay stress, and 16 k-points, moved a quarter of a step off Γ. The learned potential PET-MAD searched for distortions from 34 shaken starts, and PBEsol relaxed its lowest minimum. Each functional relaxed the atoms and the lattice itself, and went on downhill wherever a vibration at Γ was unstable, alone or with a strain, whose stiffness was taken from the learned potential. So only distortions with this cell's period were tried. Each other phase has its own search and relaxations, in a cell and on a k-mesh of its own. HSE06's energies are for the r²SCAN+rVV10 structures, as PBEsol's on a fine k-mesh plus the hybrid's change from it on a coarse one.", "definitions": "A formula unit is that of the undoped host, Ca₅Sn₄O₁₃, with its share of any added or missing atoms. Energies have no zero-point or thermal part, and no surfaces. A cell's framework is the bonds of the cations on Sn's sites, up to 1.3 times each one's mean length. The cell counts as its phase while it keeps most of the ideal framework's bonds, gains few others, and keeps roughly its shape, so it may be tilted, distorted, or rebuilt around a dopant. Coordinations are Hoppe's effective ones. Other compounds of these elements, which weren't tried, may lie lower.", "known_errors": ["These energies have no check against measurements for such oxides.", "In four cases, finer k-meshes moved these energies by up to 1.5 meV per formula unit (6% of that difference), and HSE06's by up to 4 meV (1% of that one).", "The learned potential slightly favours polar forms. Of the first 135 cells that were searched again from another seed, two ended lower, by 1 and 4 meV per formula unit. "], "a_formula_unit_could_split_into": {"perovskite CaSnO₃": 4.0, "rock-salt CaO": 1.0}, "its energy over the compounds into which it could split, in meV per formula unit": {"r²SCAN+rVV10": 169.1, "PBEsol": 79.7, "LDA": 154.9, "HSE06": 62.3, "methods_agree_on_the_sign": "yes"}, "each_phase_in_r²SCAN+rVV10": {"Ruddlesden–Popper": {"space_group": "Cmc2_1", "a_b_c_A": [3.963, 3.963, 35.378], "volume_per_formula_unit_A3": 277.72, "mean_bond_A_and_coordination": {"Ca": [2.402, 6.1], "Sn": [2.064, 6.0]}, "framework's_bonds": {"ideal": 48, "lost": 0, "new": 0}, "largest_shift_from_an_ideal_site_A": 0.7, "HSE06_gap_eV": 4.35}, "perovskite CaSnO₃": {"space_group": "Pnma", "a_b_c_A": [3.949, 3.949, 3.936], "volume_per_formula_unit_A3": 61.37, "mean_bond_A_and_coordination": {"Ca": [2.429, 6.5], "Sn": [2.062, 6.0]}, "framework's_bonds": {"ideal": 24, "lost": 0, "new": 0}, "largest_shift_from_an_ideal_site_A": 0.62, "HSE06_gap_eV": 4.28}, "rock-salt CaO": {"space_group": "Fm-3m", "a_b_c_A": [4.777, 4.777, 4.777], "volume_per_formula_unit_A3": 27.25, "mean_bond_A_and_coordination": {"Ca": [2.388, 6.0]}, "framework's_bonds": {"ideal": 48, "lost": 0, "new": 0}, "largest_shift_from_an_ideal_site_A": 0.0, "HSE06_gap_eV": 5.34}}, "run_times": ["a search with the learned potential PET-MAD, 3 runs (16 to 44 atoms): 34 to 207 s each on 16 vCPUs (AMD EPYC).", "PBEsol relaxation in VASP, 2 runs (44 atoms): 462 to 632 s each on 32 vCPUs (AMD EPYC, Intel Xeon).", "PBEsol forces on displaced atoms in VASP, 12 runs (44 atoms): 885 to 2,256 s each on 32 vCPUs (AMD EPYC, Intel Xeon).", "r²SCAN+rVV10 relaxation in VASP, 2 runs (44 atoms): 1,815 to 2,328 s each on 32 vCPUs (AMD EPYC).", "PBEsol permittivity and Born charges by perturbation theory in VASP, 2 runs (44 atoms): 4,030 to 4,895 s each on 32 vCPUs (AMD EPYC).", "r²SCAN+rVV10 forces on displaced atoms in VASP, 10 runs (44 atoms): 936 to 1,520 s each on 32 vCPUs (AMD EPYC, Intel Xeon).", "r²SCAN+rVV10 relaxation under constant forces in VASP (44 atoms): 1,922 s on 32 vCPUs (AMD EPYC).", "r²SCAN+rVV10 levels on a fine mesh in VASP (44 atoms): 427 s on 32 vCPUs (Intel Xeon).", "PBEsol relaxation under constant forces in VASP (44 atoms): 785 s on 32 vCPUs (AMD EPYC).", "PBEsol levels on a fine mesh in VASP, 2 runs (44 atoms): 559 to 561 s each on 32 vCPUs (AMD EPYC).", "LDA relaxation in VASP (44 atoms): 936 s on 32 vCPUs (AMD EPYC).", "LDA forces on displaced atoms in VASP, 4 runs (44 atoms): 868 to 1,506 s each on 32 vCPUs (AMD EPYC).", "LDA permittivity and Born charges by perturbation theory in VASP (44 atoms): 4,434 s on 32 vCPUs (AMD EPYC).", "LDA relaxation under constant forces in VASP (44 atoms): 464 s on 32 vCPUs (Intel Xeon).", "LDA levels on a fine mesh in VASP (44 atoms): 399 s on 32 vCPUs (AMD EPYC).", "HSE06 single point in VASP, 3 runs (16 to 44 atoms): 238 to 2,331 s each on 32 vCPUs (AMD EPYC, Intel Xeon).", "dielectric-dependent hybrid single point in VASP (44 atoms): 2,434 s on 32 vCPUs (AMD EPYC).", "PBEsol relaxation in VASP, 4 runs (16 to 20 atoms): 96 to 178 s each on 16 vCPUs (AMD EPYC, Intel Xeon).", "PBEsol forces on displaced atoms in VASP, 3 runs (16 to 20 atoms): 248 to 704 s each on 16 vCPUs (AMD EPYC, Intel Xeon).", "r²SCAN+rVV10 relaxation in VASP, 2 runs (16 to 20 atoms): 691 to 951 s each on 16 vCPUs (AMD EPYC).", "PBEsol permittivity and Born charges by perturbation theory in VASP, 2 runs (16 to 20 atoms): 528 to 832 s each on 16 vCPUs (AMD EPYC).", "r²SCAN+rVV10 forces on displaced atoms in VASP, 3 runs (16 to 20 atoms): 694 to 915 s each on 16 vCPUs (AMD EPYC).", "LDA relaxation in VASP, 2 runs (16 to 20 atoms): 183 to 184 s each on 16 vCPUs (AMD EPYC, Intel Xeon).", "LDA forces on displaced atoms in VASP, 2 runs (16 to 20 atoms): 131 to 528 s each on 16 vCPUs (AMD EPYC).", "PBEsol levels on a fine mesh in VASP, 2 runs (16 to 20 atoms): 136 to 185 s each on 16 vCPUs (AMD EPYC, Intel Xeon)."]}